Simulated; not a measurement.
{"formula": "La2MnIr3", "space_group": "R-3m", "property": "orbital make-up of the electronic states", "method": {"name": "r²SCAN, with Löwdin's projections of the states", "program": "our DFT code", "known_error": "In our tests on 61 crystals, our DFT code and VASP agreed within 0.05 eV on a centre and 1 point on a share nine times in ten, but another choice of orbitals often changes a share by 10 to 60% of itself, and typically moves a centre by 0.1 eV, or by 0.3 for an early metal's d and 0.7 for a metal's p."}, "notes": ["Our DFT code projects the states on free atoms' orbitals, made orthogonal by Löwdin's method, and our own script averages over energy, so counts and shares are approximate.", "A shell's centre is the mean energy of the middle 80% of its filled states, over all its element's atoms, and its marks are the means around their 10% and 90% points. Its count includes its share of the bonds, so a formally empty shell has one too.", "Energies are from the Fermi level, and states are counted down to −12 eV, or −17 for La 5d. A shell may have gaps between its marks, so its centre is a mean and needn't be a level. Weight in a distant band can pull a mark far out, and the centre too.", "Densities of states are of both spins, and are converged to about 5%, except beside narrow peaks and in dips. Those at the Fermi level are averaged over about 0.1 eV, so beside a steep edge they take in its tail.", "The rest of the states lies in shells that aren't named, such as most elements' outer s, or in no orbital, as between the atoms. Most metals' empty p shells aren't projected on, so their neighbours' counts and shares take in part of that weight.", "The d shell of La is wide enough to take in part of the neighbours' states, so its weight in the filled states and at the Fermi level can be too high.", "The f shell of La is empty in the free atom, so its count is mixed in from other states, and its weight in the filled states and at the Fermi level depends much on the projection.", "These states are calculated without spin–orbit coupling, which would split Ir 5d.", "The remaining notes are on the crystal's structure and ground state.", "r²SCAN can give a metal moments that are too large, or that the real one lacks, and can choose the wrong order."], "caution": "The crystal's structure or ground state is in some doubt; see the notes after the results.", "structure": {"cell": {"a": 5.659, "c": 12.402}, "sites": [["La", "6c", 0, 0, 0.3731], ["Mn", "3a", 0, 0, 0], ["Ir", "9d", 0.5, 0, 0.5]], "relaxed_in": "r²SCAN", "starting_structure": "a guess, made by putting other elements into another crystal's structure, and relaxing or resizing it with learned potentials"}, "values": {"filled_shells": {"La 5d": {"electrons_per_atom": 2.4, "centre_eV": -2.95, "lower_mark_eV": -5.3, "upper_mark_eV": -0.6}, "La 4f": {"electrons_per_atom": 0.3, "centre_eV": -2.13, "lower_mark_eV": -4.1, "upper_mark_eV": -0.5}, "Mn 3d": {"electrons_per_atom": 5.5, "centre_eV": -2.98, "lower_mark_eV": -4.5, "upper_mark_eV": -1.1}, "Ir 5d": {"electrons_per_atom": 8.0, "centre_eV": -2.67, "lower_mark_eV": -4.5, "upper_mark_eV": -1.0}}, "states_at_the_fermi_level_per_eV_per_atom": 0.63, "mean_states_per_eV_per_atom_in_ranges_from_the_fermi_level": {"−1.5 to 0 eV": 0.87, "−0.3 to 0 eV": 0.52, "0 to 0.3 eV": 0.69, "0 to 1.5 eV": 0.62}, "shares_at_the_fermi_level_percent": {"Ir 5d": 33, "La 5d": 27, "Mn 3d": 14, "La 4f": 4, "the rest": 22}, "states_at_the_fermi_level_per_eV_per_atom_of_its_element": {"La 5d": 0.51, "La 4f": 0.075, "Mn 3d": 0.53, "Ir 5d": 0.42}}, "ground_state": {"method": "r²SCAN", "program": "our DFT code", "energy_above_hull_meV_per_atom": 0, "magnetic_order": "antiferromagnetic"}, "notes_on_the_results": {"notes": ["Within 1.5 eV of the Fermi level the density of states, per eV and atom and averaged over about 0.1 eV, is highest (1.29) at the lower end of that range. Within 1.5 eV of the Fermi level it is lowest (0.50) at −0.15 eV.", "The remaining notes are on the crystal's structure and ground state.", "In its magnetic order, a distortion strains the crystal by up to 0.3%, which is averaged out in the structure that is given."]}, "run_times": {"this_property": ["Our DFT code, r²SCAN single point with density of states (12 atoms, 245 k-points, 1,404-point k-mesh for the density of states, spin-polarised): 2.6 min on 16 vCPUs (AMD EPYC)."]}}